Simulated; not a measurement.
{"property": "local vibrational modes of a defect", "host": "4H-SiC", "formula": "SiC", "defect": "F on a site of C paired with N on a site of C", "symbol": "F_C–N_C", "charge": "0", "space_group_of_the_host": "P6_3mc", "series": ["Local modes of N on a site of C paired with another defect, in 4H-SiC", "Local modes of F_C–N_C in 4H-SiC, by charge", "Local modes of F_C–N_C(0) across hosts"], "method": "Every value is calculated by DFT, and not measured, in the plane-wave PAW program VASP 6.6.1, and is in the meta-GGA r²SCAN unless it's under another method's name. The cell has 96 sites, on the lattice of r²SCAN in our DFT code, with one mean-value k-point, a cutoff of 500 eV and the PAW files C_GW_new, F_GW_new, N_GW_new and Si. Each run began with a rough one in PBEsol. The form and spin that it starts from were the lowest at this charge in HSE06, in a search of many sites, shapes and spins in our DFT code, on an earlier build, in which this charge is stable for some Fermi levels. That leaves out states whose carrier spreads into the host's bands. Such a search misses a lower form in about 4% of cases. r²SCAN relaxed that start, and moved each light atom (F#2 and N#1) by ±0.02 Å along three axes. The other force constants began as the perfect supercell's in r²SCAN, with guessed springs for new bonds. Those that a local mode needs were then calculated, by further moves along it, until at least 95% of it lay along calculated moves. That analysis is by our own code. To compare methods, the screened hybrid HSE06 and the GGAs PBEsol and RPBE were each set to relax the defect in that cell, and to move one light atom there along its stiffest axis. All keep that one lattice. Each method's own would change its values. There is no dispersion term, spin–orbit coupling, temperature or zero-point expansion of the lattice.", "lab_check": "For modes of heavier atoms, r²SCAN passed a check against 45 measured lines in semiconductors, with none in an oxide. It found no mode for one. Its harmonic values of the rest were 2.0% off on average and 9% at worst, and its changes between defects in one host were 8% off, with the right sign in 269 of the 270 that were over 3%. HSE06 was about 2% off, and PBEsol and RPBE 3 to 4% too low. Over both H and heavier atoms, 45 isotope shifts were 4.6% off. Most of the measured lines were read in abstracts, reviews and tables, and no mode in a gap of the host's bands was among them.", "known_error": "In 95 defects in oxides, nitrides and other crystals with wide gaps, a cell of about twice this size changed local modes by 0.5% on average and 2.6% at most, but for one that relaxed otherwise. A 2×2×2 k-mesh changed those of about 120 defects by 0.2% on average and 3% at most. Harder PAW files at 950 eV changed 115 defects' modes by 0.5% on average and 7% at most. Moving every atom changed three defects' by at most 0.2%. A mode near a band's edge can count as local in one cell and not in another, and one can be missed if it's weakly localised, above all in a gap, or if it lies mostly on a displaced neighbour. Under 1,000 cm⁻¹ HSE06's values, which come from its forces, are now and then rough. ", "definitions": "A local mode here lies outside the perfect crystal's phonon bands (over 1% above their top, or in a gap and 2.5% clear of them), and has at least 30% of its kinetic energy on the light atoms and their neighbours. The defect's other atoms may have modes of their own, which are given apart, and only where they were calculated and lie over 2% above the bands. The point group is that of the atoms within about 3 Å of the defect, to 0.05 Å. Modes that it makes degenerate are given as one, at their mean, since the cell's shape and its k-points can split them, and can lower the point group too. Wavenumbers are harmonic unless they're called anharmonic, and are for each element's commonest isotope. Whether a mode shows in infrared absorption or Raman scattering isn't calculated. A light atom's force constants and own wavenumbers are with every other atom held, along its three principal axes, and aren't lines of a spectrum. Its quartiles are those of the wavenumbers among which its kinetic energy along that axis is shared once all atoms move. Inside the host's bands these are rough, since they rest mostly on the perfect crystal's force constants, and are no sharp lines. A small v is a vacancy.", "structure_in_r²SCAN": {"shape": "One N lies 0.38 Å from a 4-fold site of C, with 3 Si at 1.74 to 1.81 Å and 1 F at 2.26 Å. One F lies between the sites, with 2 Si at 1.64 to 1.95 Å. A 4-fold site of C is empty, 3.43 Å from the N and 1.43 Å from the F. Those two atoms are 2.26 Å apart. Of the host's other atoms, these have drawn together: Si–Si from 3.08 to 2.39 Å.", "point_group": "C1", "atoms_Å": {"N#1": "0.000 0.000 0.000", "F#2": "-0.592 1.130 -1.864", "Si#3": "-0.006 0.094 -2.991", "Si#4": "-0.022 -1.714 0.303", "Si#5": "1.491 0.897 0.294", "Si#6": "-1.530 0.908 0.322", "Si#7": "-1.678 2.713 -2.202"}, "largest_force_left_eV/Å": 0.004}, "electrons_in_r²SCAN": {"net_spin_μB": 0, "least_gap_within_one_spin_at_the_k_point_eV": 1.89, "energies_of_other_net_spins_above_it_unrelaxed_eV": {"2 μB": 1.51}}, "top_of_the_host's_phonon_bands_in_r²SCAN": "956 cm⁻¹, from the force constants of a perfect cell of 160 sites. Those lack the long-range field of the longest longitudinal optical waves, which may lie higher, or in a gap. Without that field a gap among the optical bands can also close, and a mode in it then isn't listed.", "local_modes": "In r²SCAN none was found about F#2 and N#1, whose motion is shared among the host's own modes, or only weakly localised.", "light_atoms_in_r²SCAN": [{"atom": "F#2", "neighbours_Å": {"Si#3": 1.639, "Si#7": 1.949}, "angle_between_them_°": 126, "principal_axes": [{"axis": "-0.36 0.48 0.80", "force_constant_eV/Å²": 27.1, "own_wavenumber_cm⁻¹": 622, "quartiles_cm⁻¹": [360, 680, 760]}, {"axis": "-0.62 0.51 -0.59", "force_constant_eV/Å²": 10.4, "own_wavenumber_cm⁻¹": 387, "quartiles_cm⁻¹": [260, 330, 430]}, {"axis": "0.69 0.71 -0.11", "force_constant_eV/Å²": 4.63, "own_wavenumber_cm⁻¹": 257, "quartiles_cm⁻¹": [170, 200, 260]}]}, {"atom": "N#1", "neighbours_Å": {"Si#4": 1.74, "Si#5": 1.765, "Si#6": 1.808}, "principal_axes": [{"axis": "0.11 0.98 -0.17", "force_constant_eV/Å²": 34.0, "own_wavenumber_cm⁻¹": 813, "quartiles_cm⁻¹": [840, 880, 920]}, {"axis": "0.98 -0.08 0.18", "force_constant_eV/Å²": 26.4, "own_wavenumber_cm⁻¹": 716, "quartiles_cm⁻¹": [720, 750, 800]}, {"axis": "0.17 -0.19 -0.97", "force_constant_eV/Å²": 13.2, "own_wavenumber_cm⁻¹": 506, "quartiles_cm⁻¹": [360, 550, 570]}]}], "own_wavenumber_of_N#1_along_its_stiffest_axis": {"by_method_cm⁻¹": {"r²SCAN": 813, "HSE06": 821, "PBEsol": 797, "RPBE": 804}, "methods'_range_as_%_of_their_mean": 3.0}, "bonds_by_method_Å": {"F#2–Si#3": {"r²SCAN": 1.639, "HSE06": 1.634, "PBEsol": 1.663, "RPBE": 1.659}, "mean from N#1 to Si#4, Si#5 and Si#6": {"r²SCAN": 1.771, "HSE06": 1.769, "PBEsol": 1.776, "RPBE": 1.776}}, "host_crystal": {"primitive_cell_Å": ["3.0779 0.0000 0.0000", "-1.5390 2.6655 0.0000", "0.0000 0.0000 10.0772"], "supercell_matrices": {"96 sites": [[4, 2, 0], [-2, 2, 0], [1, 2, 1]]}}, "run_times": ["r²SCAN relaxation, force constants and local modes, in VASP, in the small cell (96 atoms): 2,091 s on 16 vCPUs (AMD EPYC).", "HSE06 relaxation and displacements, in VASP, in the small cell (96 atoms): 1,071 s on 32 vCPUs (AMD EPYC).", "PBEsol relaxation and displacements, in VASP, in the small cell (96 atoms): 330 s on 16 vCPUs (AMD EPYC).", "RPBE relaxation and displacements, in VASP, in the small cell (96 atoms): 211 s on 16 vCPUs (AMD EPYC).", "r²SCAN single point at another spin, in VASP, in the small cell (96 atoms): 174 s on 16 vCPUs (AMD EPYC)."]}